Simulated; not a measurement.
{"series": "Ordered monolayers: R = undecyl; bare monoclinic HfO₂(-111); 4.58 molecules per nm²", "what_changes": "the head", "about": "These values are gathered from the members' own records, and the series may have further members that aren't given here. A pair of members is compared in the methods that have both. The methods disagree on it if two put it in opposite orders, each by more than any stated margin, and it's otherwise too close to tell if one is within that margin. Signs are counted likewise. A percentage is null where the mean size is within the margin. Agreement between methods doesn't show that they're right.", "quantities": [{"quantity": "the energy of the equation, per molecule, in eV", "methods_and_checks": ["Plane-wave PAW DFT in VASP 6.6.1, at 0 K with no vibrations. rev-vdW-DF2 relaxed the structures, and r²SCAN+rVV10, optB88-vdW and BEEF-vdW are single points on those. These calculations missed our marks against measured monolayers, as their changes of work function are off by 69 to 87%, mostly too negative, and their energies are unchecked. A second, harder search of 55 random layers found a packing over 0.1 eV lower for 3 of them, by up to 0.3 eV (16%). It moved their changes of work function, which depend strongly on the packing, by about 0.14 eV (12%) on average, and by up to 1.6 eV."], "members": [{"member": "R–COOH → RCOO* + H*", "rev-vdW-DF2": -2.86, "r²SCAN+rVV10": -3.12, "optB88-vdW": -3.35, "BEEF-vdW": -2.14}, {"member": "R–PO(OH)₂ → RPO₃H* + H*", "note": "A proton has passed between the cell's heads, which hold 0 and 2 acidic H, so the equation gives only their average form.", "rev-vdW-DF2": -3.43, "r²SCAN+rVV10": -3.74, "optB88-vdW": -3.93, "BEEF-vdW": -2.53}, {"member": "R–SH → RS* + H*", "note": "Protons moved as it relaxed. In each cell the molecules have given 1 to the face, where by the equation they give 2. The values are of the relaxed structure.", "rev-vdW-DF2": -1.99, "r²SCAN+rVV10": -2.18, "optB88-vdW": -2.43, "BEEF-vdW": -1.23}], "agreement": {"margin": 0.1, "all methods": {"on_each_member's_sign": {"agree": 3, "disagree": 0}, "on_each_pair's_order": {"agree": 3, "disagree": 0}}, "r²SCAN+rVV10 against rev-vdW-DF2": {"on_each_member's_sign": {"agree": 3, "disagree": 0}, "on_each_pair's_order": {"agree": 3, "disagree": 0}, "mean_difference": -0.253, "mean_absolute_difference_as_percent_of_the_mean_size": 9.2, "mean_absolute_difference_in_changes_between_members_as_percent_of_their_mean_size": 8.3}, "optB88-vdW against rev-vdW-DF2": {"on_each_member's_sign": {"agree": 3, "disagree": 0}, "on_each_pair's_order": {"agree": 3, "disagree": 0}, "mean_difference": -0.477, "mean_absolute_difference_as_percent_of_the_mean_size": 17.3, "mean_absolute_difference_in_changes_between_members_as_percent_of_their_mean_size": 4.2}, "BEEF-vdW against rev-vdW-DF2": {"on_each_member's_sign": {"agree": 3, "disagree": 0}, "on_each_pair's_order": {"agree": 3, "disagree": 0}, "mean_difference": 0.793, "mean_absolute_difference_as_percent_of_the_mean_size": 28.7, "mean_absolute_difference_in_changes_between_members_as_percent_of_their_mean_size": 12.5}}}, {"quantity": "the change of work function, in eV", "methods_and_checks": ["Plane-wave PAW DFT in VASP 6.6.1, at 0 K with no vibrations. rev-vdW-DF2 relaxed the structures, and r²SCAN+rVV10, optB88-vdW and BEEF-vdW are single points on those. These calculations missed our marks against measured monolayers, as their changes of work function are off by 69 to 87%, mostly too negative, and their energies are unchecked. A second, harder search of 55 random layers found a packing over 0.1 eV lower for 3 of them, by up to 0.3 eV (16%). It moved their changes of work function, which depend strongly on the packing, by about 0.14 eV (12%) on average, and by up to 1.6 eV."], "members": [{"member": "R–COOH → RCOO* + H*", "rev-vdW-DF2": -1.42, "r²SCAN+rVV10": -1.41, "optB88-vdW": -1.42, "BEEF-vdW": -1.3}, {"member": "R–PO(OH)₂ → RPO₃H* + H*", "note": "A proton has passed between the cell's heads, which hold 0 and 2 acidic H, so the equation gives only their average form.", "rev-vdW-DF2": -1.33, "r²SCAN+rVV10": -1.28, "optB88-vdW": -1.32, "BEEF-vdW": -1.22}, {"member": "R–SH → RS* + H*", "note": "Protons moved as it relaxed. In each cell the molecules have given 1 to the face, where by the equation they give 2. The values are of the relaxed structure.", "rev-vdW-DF2": -0.82, "r²SCAN+rVV10": -0.78, "optB88-vdW": -0.81, "BEEF-vdW": -0.75}], "agreement": {"margin": 0.3, "all methods": {"on_each_member's_sign": {"agree": 3, "disagree": 0}, "on_each_pair's_order": {"agree": 2, "disagree": 0, "too_close_to_tell": 1}}, "r²SCAN+rVV10 against rev-vdW-DF2": {"on_each_member's_sign": {"agree": 3, "disagree": 0}, "on_each_pair's_order": {"agree": 2, "disagree": 0, "too_close_to_tell": 1}, "mean_difference": 0.0333, "mean_absolute_difference_as_percent_of_the_mean_size": 2.8, "mean_absolute_difference_in_changes_between_members_as_percent_of_their_mean_size": 6.7}, "optB88-vdW against rev-vdW-DF2": {"on_each_member's_sign": {"agree": 3, "disagree": 0}, "on_each_pair's_order": {"agree": 2, "disagree": 0, "too_close_to_tell": 1}, "mean_difference": 0.00667, "mean_absolute_difference_as_percent_of_the_mean_size": 0.6, "mean_absolute_difference_in_changes_between_members_as_percent_of_their_mean_size": 1.7}, "BEEF-vdW against rev-vdW-DF2": {"on_each_member's_sign": {"agree": 3, "disagree": 0}, "on_each_pair's_order": {"agree": 2, "disagree": 0, "too_close_to_tell": 1}, "mean_difference": 0.1, "mean_absolute_difference_as_percent_of_the_mean_size": 8.4, "mean_absolute_difference_in_changes_between_members_as_percent_of_their_mean_size": 8.3}}}]}